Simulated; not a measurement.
{"title": "Diffusion of Pd through TiSi₂, as an interstitial", "series": ["Guests in TiSi₂, between the sites", "Pd in silicides, between the sites"], "method": "Plane-wave PAW DFT in our DFT code, in a neutral periodic cell of the ideal crystal, of fixed size, at 0 K, with no zero-point energy or spin–orbit coupling. The learned potential PET-OMat-S 1.0 proposed starting structures, and gives none of the values. r²SCAN relaxed them with quicker settings: a 2×2×2 k-mesh, a smearing of 0.2 eV, coarser grids, larger cores for a host's late metals, and plane waves that fade out around 390 eV. r²SCAN's energies are single points at those structures, on a 6×6×5 mesh (interpolated from a coarser one) with that cutoff at 390 eV and a search for lower electronic and magnetic states, and are extrapolated from a smearing of 0.1 eV to none. PBEsol, RPBE and optB86b-vdW gave single points on the coarse mesh, with spin only where r²SCAN has moments and with those structures stretched to each one's own lattice, and take r²SCAN's correction for the mesh.", "search": "The potential found 7 forms and tried 41 paths between them. r²SCAN then made 13 relaxations, screened the saddles that could matter by single points, and made 2 climbing-image elastic bands, from bent starts. No saddle's vibrations were calculated. The search lets the guest push out a host atom that stays near, but adds no other defect to the ideal crystal. This is diffusion through the perfect lattice, while in a real film grain boundaries are often much faster.", "definitions": "The migration barrier is the highest saddle of the lowest path found on which the guest can travel without end, over the defect's lowest form. The highest saddle over the guest's own element is the solution energy plus the barrier. The guest comes from face-centred cubic Pd. A relaxation volume is by how much the defect would swell the crystal at a fixed shape (which the bulk modulus also assumes), and directions are on the conventional cell's three axes.", "known_errors": "Interstitials' barriers in compounds haven't been checked against measurements. In tests, a final mesh 1.6 times as dense moved 9 barriers by 0.01 eV on average (0.4% of their size, and 0.03 eV at most), and 21 vacancies' formation energies by 0.03 eV on average (1.4% of their size, and 0.13 eV at most). Cells of twice the size moved 14 barriers by 0.09 eV on average (3.0% of their size, and 0.39 eV at most), and 12 vacancies' formation energies by 0.07 eV on average (2.3% of their size, and 0.29 eV at most). VASP in our DFT code's place moved 7 barriers by 0.01 eV on average (0.3% of their size, and 0.02 eV at most), and 4 vacancies' formation energies by 0.01 eV on average (0.3% of their size, and 0.02 eV at most). The search can miss a lower path or form. Of 53 routes that a test searched again, twice as hard and with other potentials, 4 ended with a saddle or a resting form over 0.1 eV lower, and 2 with one that much higher, by up to 23% of the barrier. ", "host": {"name": "TiSi₂", "structure": "the C54 phase", "space_group": "Fddd (70)", "r²SCAN lattice constants, Å": [4.779, 8.227, 8.523], "r²SCAN bulk modulus, GPa": 151, "supercell": "96 sites, at least 11.85 Å from their images", "formation energy, eV per atom": {"r²SCAN": -0.53, "PBEsol": -0.67, "RPBE": -0.52, "optB86b-vdW": -0.55}, "r²SCAN mean Bader charges, e": {"Ti": 1.25, "Si": -0.62}, "r²SCAN chemical potentials, in eV from the pure elements'": {"Ti-rich": {"Ti": 0.0, "Si": -0.79}, "Si-rich": {"Ti": -1.59, "Si": 0.0}}}, "values": {"migration barrier, eV": {"r²SCAN": 0.98, "PBEsol": 0.95, "RPBE": 0.88, "optB86b-vdW": 0.91}, "solution energy, eV": {"r²SCAN": 1.98, "PBEsol": 2.17, "RPBE": 1.98, "optB86b-vdW": 1.99}, "highest saddle over the guest's own element, eV": {"r²SCAN": 2.95, "PBEsol": 3.12, "RPBE": 2.86, "optB86b-vdW": 2.9}, "directions": "That barrier is for travel in all three dimensions.", "agreement": "r²SCAN, PBEsol, RPBE and optB86b-vdW put the migration barrier from 0.88 to 0.98 eV, a spread of 10% of r²SCAN's value."}, "rates": {"about": "Each is log₁₀ of a rate in s⁻¹, as ν exp(−E/kT) with that functional's energy. ν is 2.7 THz, the frequency in a sine-shaped well of the limiting hop's r²SCAN height, length and mass. That leaves out the entropy and the number of equivalent hops, which can add two or more decades, and an error of 0.1 eV is 0.75 decades at 400 °C.", "one interstitial's passages over the highest saddle": {"100 °C": {"r²SCAN": -0.8, "PBEsol": -0.4, "RPBE": 0.5, "optB86b-vdW": 0.1}, "400 °C": {"r²SCAN": 5.1, "PBEsol": 5.3, "RPBE": 5.8, "optB86b-vdW": 5.6}, "800 °C": {"r²SCAN": 7.8, "PBEsol": 8.0, "RPBE": 8.3, "optB86b-vdW": 8.2}}}, "the lowest form, in r²SCAN": {"form": "The guest lies off the sites, 1.57 Å from the nearest. Empty or shared sites: Si (1.6 Å from the guest), Si (1.6 Å from the guest). An atom of Si lies off the sites, 2.21 Å from the guest. An atom of Si lies off the sites, 2.21 Å from the guest.", "guest's nearest atoms' distances, Å": {"Si": [2.21, 2.21, 2.27, 2.27], "Ti": [2.64, 2.64, 2.8, 2.8]}, "guest's Bader charge, e": -2.1, "guest's Bader volume, Å³": 19.9, "guest's moment, μB": 0.0, "relaxation volume, Å³": 26.1, "atoms around the guest (x y z from it, Å)": "Si -1.83 -0.46 1.15; Si 1.84 0.45 1.15; Si -0.15 1.61 -1.59; Si 0.14 -1.61 -1.59; Ti -1.27 2.19 0.74; Ti 1.27 -2.19 0.73; Ti 2.42 -0.01 -1.41; Ti -2.42 0.01 -1.41; Ti 0.00 0.00 2.91"}, "the highest saddle, in r²SCAN": {"on a hop in which": "the guest moves 2.48 Å", "guest's nearest atoms' distances, Å": {"Si": [2.22, 2.35, 2.54, 2.57], "Ti": [2.53, 2.67, 2.74]}, "guest's moment, μB": 0.0, "relaxation volume, Å³": 24.7, "atoms around the guest (x y z from it, Å)": "Si -1.70 1.00 1.02; Si 0.97 -0.65 -2.04; Ti 2.14 -1.32 0.26; Si 1.99 1.56 0.27; Si -0.37 -2.53 0.26; Ti -1.65 0.89 -1.91; Ti 0.80 0.88 2.47; Si 0.79 2.20 -1.87; Ti -0.35 2.98 0.27; Si -1.52 -1.89 -1.87; Ti -2.79 -1.25 0.26; Si 0.81 -1.89 2.38; Si -1.68 -0.72 2.56"}, "path": {"about": "Energies here are r²SCAN's with the quicker settings, over form A, which is the lowest with the final ones. These hops can be repeated without end, and each round advances the guest by 2.38 Å along [1 1 0] on average.", "forms": {"A": {"energy, eV": 0.0, "form": "The guest lies off the sites, 1.57 Å from the nearest. Empty or shared sites: Si (1.6 Å from the guest), Si (1.6 Å from the guest). An atom of Si lies off the sites, 2.21 Å from the guest. An atom of Si lies off the sites, 2.21 Å from the guest."}}, "hops": [{"from": "A", "to": "A", "in which": "the guest moves 2.48 Å", "top, eV": 0.96}]}, "run_times": ["r²SCAN relaxation of the perfect supercell, in our DFT code (96 atoms): 31 s on 16 vCPUs (AMD EPYC).", "r²SCAN single points at the full cutoff, on the fine mesh with a search for lower electronic states, and on the coarse mesh, in our DFT code, 4 runs (96 to 97 atoms): 373 to 516 s each on 16 vCPUs (AMD EPYC, Intel Xeon).", "single points in PBEsol, RPBE, optB86b-vdW, in our DFT code, 2 runs (96 to 97 atoms): 50 to 238 s each on 8 vCPUs (AMD EPYC, Intel Xeon).", "relaxations of a reference crystal or molecule in each functional, in our DFT code, 8 runs (1 to 8 atoms): 5 to 85 s each on 8 vCPUs (AMD EPYC, Intel Xeon).", "a search for forms and paths with the learned potential PET-OMat-S 1.0, which only proposes structures (97 atoms): 564 s on 8 vCPUs (Intel Xeon).", "a stretch of the search for the lowest path, which is many r²SCAN relaxations and elastic bands, in our DFT code, 2 runs (97 atoms): 2 to 2,856 s each on 16 vCPUs (Intel Xeon)."]}